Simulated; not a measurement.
{"series": "Single impacts of Ar at 50 eV on Si(111), with one H on each top Si atom, after 7.8 exchanges per nm² of H for F, along the normal", "what_changes": "the aim", "about": "These values are gathered from the members' own records, and the series may have further members that aren't given here. A pair of members is compared in the methods that have both. The methods disagree on it if two put it in opposite orders, each by more than any stated margin, and it's otherwise too close to tell if one is within that margin. Signs are counted likewise. A percentage is null where the mean size is within the margin. Agreement between methods doesn't show that they're right.", "quantities": [{"quantity": "the share of its energy that the projectile takes away, in %", "methods_and_checks": ["Each value is from one trajectory of a neutral atom into a slab at rest, by Born–Oppenheimer dynamics in VASP in the functional that is named. It hasn't been checked against measurements. The periodic cells are small, which can change what leaves and the damage. Such cells were tested against much larger ones with Ar, on a learned potential. Where either cell lost an atom off its top, both lost as many in about 70%. The counts of broken bonds differed by 28% of their mean. Bonds are judged by distance."], "members": [{"member": "a point 0.1 Å from the highest Si atom", "note": "In r²SCAN: The Ar is reflected, and keeps 0.72 eV (1.4% of its energy). Nothing else leaves within 529 fs. The impact reaches the slab's back, so the slab wasn't relaxed. Its own record lists a doubt.", "r²SCAN": 1.4}, {"member": "point 1 of an evenly scattered sequence", "note": "In r²SCAN: The Ar is still trapped at the end, and once relaxed lies 1.7 Å beneath the host's top, 3.19 Å from the nearest Si. Nothing leaves within 539 fs. Once relaxed, atoms of the slab that have moved by over 1 Å: 5 Si and 1 F (the deepest began 3.9 Å beneath the host's top). The furthest move is 5.49 Å. Bonds between its remaining atoms that are broken: 14 Si–Si. New ones: 19 Si–Si (2.31 to 2.68 Å). Its own record lists a doubt.", "r²SCAN": 0.0}]}, {"quantity": "the projectile's greatest depth beneath the host's highest atom, in Å", "methods_and_checks": ["Each value is from one trajectory of a neutral atom into a slab at rest, by Born–Oppenheimer dynamics in VASP in the functional that is named. It hasn't been checked against measurements."], "members": [{"member": "a point 0.1 Å from the highest Si atom", "note": "Its own record lists a doubt.", "r²SCAN": -2.11}, {"member": "point 1 of an evenly scattered sequence", "note": "Its own record lists a doubt.", "r²SCAN": 1.98}]}, {"quantity": "the greatest kinetic energy of any of the slab's atoms, in eV", "methods_and_checks": ["Each value is from one trajectory of a neutral atom into a slab at rest, by Born–Oppenheimer dynamics in VASP in the functional that is named. It hasn't been checked against measurements."], "members": [{"member": "a point 0.1 Å from the highest Si atom", "note": "Its own record lists a doubt.", "r²SCAN": 32.79}, {"member": "point 1 of an evenly scattered sequence", "note": "Its own record lists a doubt.", "r²SCAN": 24.11}]}, {"quantity": "the potential energy at the step with the greatest force on the projectile, in eV", "methods_and_checks": ["Single points in VASP on structures from one r²SCAN trajectory for each member, counted from the slab at rest and the projectile far away. All the methods share those structures, and what an impact leaves is partly chance, so their agreement doesn't make a jump between members a trend. No such energy has been checked against a measurement."], "members": [{"member": "a point 0.1 Å from the highest Si atom", "note": "Its own record lists a doubt.", "r²SCAN": 23.2, "r²SCAN+rVV10": 23.06, "PBEsol": 22.36, "RPBE": 23.55}, {"member": "point 1 of an evenly scattered sequence", "note": "Its own record lists a doubt.", "r²SCAN": 24.59, "r²SCAN+rVV10": 24.4, "PBEsol": 23.53, "RPBE": 25.08, "HSE06": 24.84}], "agreement": {"margin": 0.2, "all methods": {"on_each_member's_sign": {"agree": 2, "disagree": 0}, "on_each_pair's_order": {"agree": 1, "disagree": 0}}, "r²SCAN+rVV10 against r²SCAN": {"on_each_member's_sign": {"agree": 2, "disagree": 0}, "on_each_pair's_order": {"agree": 1, "disagree": 0}, "mean_difference": -0.165, "mean_absolute_difference_as_percent_of_the_mean_size": 0.7, "mean_absolute_difference_in_changes_between_members_as_percent_of_their_mean_size": 3.6}, "PBEsol against r²SCAN": {"on_each_member's_sign": {"agree": 2, "disagree": 0}, "on_each_pair's_order": {"agree": 1, "disagree": 0}, "mean_difference": -0.95, "mean_absolute_difference_as_percent_of_the_mean_size": 4.0, "mean_absolute_difference_in_changes_between_members_as_percent_of_their_mean_size": 15.8}, "RPBE against r²SCAN": {"on_each_member's_sign": {"agree": 2, "disagree": 0}, "on_each_pair's_order": {"agree": 1, "disagree": 0}, "mean_difference": 0.42, "mean_absolute_difference_as_percent_of_the_mean_size": 1.8, "mean_absolute_difference_in_changes_between_members_as_percent_of_their_mean_size": 10.1}}}]}